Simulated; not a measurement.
{"material": "Pbca HfO₂(010) on P-3m1 La₂O₃(01-11)", "family": "junctions of semiconductors and insulators", "design": {"substrate": "La2O3", "film": "HfO2 Pbca", "fit": 1}, "method": "One abrupt interface between two stoichiometric slabs in vacuum, at 0 K, with the film strained to the substrate. Indices are on the axes of each space group's standard setting. Each crystal was relaxed beforehand in r²SCAN+rVV10 in VASP. The learned potential PET-MAD ranked its faces and endings, and with D3 chose the arrangement, and but for magnetic metals and some other magnets set the film's thinning and inner displacements and each slab's far face, which DFT holds as they are. r²SCAN+rVV10 in our DFT code (PAW, 480 eV, dipole correction) relaxed up to 6 Å on each side of the interface, and the same atoms of each slab alone, for up to three pairs of endings. The values are those of the pair with the highest work of separation less the cost of its two cuts, which is the potential's less what the bare slabs gain in DFT. Band edges are those of the unstrained bulk crystals in HSE06, plus any spin–orbit shift from r²SCAN in VASP, lined up by the atoms' potentials in each slab's middle, and followed to the interface along any field there.", "check_against_measurements": {"summary": "The valence offsets were compared with published measurements on 103 pairs, whatever face was measured, and the conduction offsets on 40, many of them derived from measured gaps. They were 0.91 and 0.93 eV off (root mean square). Half of the valence offsets were within 0.38 eV, but 19 missed by over 1 eV, and the worst by 3.9 eV. Sorted afterwards, those with a face that is said to be made neutral by a partly filled plane, or with a warning of a field, did no better than predicting no change, and those with a gap of over 6 eV were about 1.2 eV off. The work and the dipole are unchecked. About a fifth of the library was added after this comparison: most of its magnets, ordered alloys and semimetals, every crystal of over 24 atoms, and those with Pr, Nd or a noble gas.", "properties": {"valence offset": {"bar": "missed, with a mean error in a change of 0.92 eV, against a bar of 0.35 and 1.76 for predicting no change", "least_change_taken_as_resolved": "0.95 eV"}, "conduction offset": {"bar": "missed, with a mean error in a change of 0.70 eV, against a bar of 0.35 and 1.42 for predicting no change", "least_change_taken_as_resolved": "0.95 eV"}}}, "warnings": ["Nothing tests how far the two crystals would react in time, or whether this interface could be grown. Other faces, endings or oxygen contents can give very different values."], "caution": "Some of these results are doubtful; see the notes after them.", "substrate": {"formula": "La2O3", "space_group": "P-3m1", "lattice_lengths_A": [3.924, 3.924, 6.077], "face": "(01-11)", "cells_in_the_ending": 1, "outer_planes_before_relaxing": "O, LaO at 0.8 Å, La at 1.2 Å, O at 1.9 Å", "on_the_relaxed_bare_face": "each element's outermost atom lies at a depth of 0.0 Å for O and 0.6 Å for La", "hse06_gap_eV": 5.27, "r2scan_rvv10_gap_without_spin_orbit_coupling_eV": 4.18, "spin_orbit_coupling_included": true, "bare_ionisation_energy_eV": 5.93, "bare_electron_affinity_eV": 0.65}, "film": {"formula": "HfO2", "space_group": "Pbca", "lattice_lengths_A": [5.037, 9.968, 5.214], "face": "(010)", "cells_in_the_ending": 1, "outer_planes_before_relaxing": "O₂, Hf₂ at 0.9 Å, O₂ at 1.8 Å, O₂ at 2.3 Å", "on_the_relaxed_bare_face": "each element's outermost atom lies at a depth of 0.0 Å for O and 1.0 Å for Hf", "note": "The lattice lengths are the unstrained crystal's, and the bare levels the strained film's.", "hse06_gap_eV": 6.01, "r2scan_rvv10_gap_without_spin_orbit_coupling_eV": 4.88, "spin_orbit_coupling_included": true, "bare_ionisation_energy_eV": 8.78, "bare_electron_affinity_eV": 2.77}, "fit": "3 cells of HfO₂(010) on 3 of La₂O₃(01-11), with [10-1] along [1-213], in 82.0 Å² and 249 atoms; the film is strained by +4.3% and −0.2% in the plane and −1.6% along its normal", "values": {"valence_offset_eV": -0.89, "conduction_offset_eV": -0.16, "work_of_separation_J_per_m2": 2.01, "shortest_distance_across_A": 1.99, "interface_dipole_eV": 1.96, "alignment": "staggered (type II), with the lower conduction edge in HfO₂ and the higher valence edge in La₂O₃"}, "standard_errors": {}, "definitions": {"valence_offset_eV": "The film's valence edge less the substrate's.", "conduction_offset_eV": "The film's conduction edge less the substrate's.", "work_of_separation_J_per_m2": "The energy to part the interface into two relaxed slabs, with the film still strained.", "shortest_distance_across_A": "The shortest distance between an atom of the substrate and one of the film.", "interface_dipole_eV": "How far joining raises the film's levels against the substrate's, from where a common vacuum level puts them."}, "search": ["the learned potential PET-MAD, with D3's dispersion, relaxed 32 placings, and has a work of separation of 2.08 J/m² for this one", "La₂O₃ ends, before relaxing and in one cell of its face, in O, LaO at 0.8 Å, La at 1.2 Å, O at 1.9 Å", "HfO₂ ends, before relaxing and in one cell of its face, in O₂, Hf₂ at 0.9 Å, O₂ at 1.8 Å, O₂ at 2.3 Å"], "other_endings": [], "bonding": "shortest distance across 1.99 Å (Hf–O, the film's atom first); contacts within 1.17 times their covalent radii and 0.7 Å of both atoms' shortest: Hf–O 4.9 per nm² at 1.99–2.27 Å, O–La 8.5 per nm² at 2.35–2.95 Å", "structure": {"cell_A": [[-1.962, 6.963, 0.0], [-11.772, 0.0, 0.0], [0.0, 0.0, 53.76]], "symbols": "O La O La O O La O La O O La O La O O La O La O O La O La O O La O La O O La O La O O La O La O O La O La O O La O La O O La O La O O La O La O O La O La O O La O La O O La O La O O La O La O O La O La O O La O La O O La O La O O La O La O O La O La O O O Hf Hf O O O O Hf Hf O O O O Hf Hf O O O O Hf Hf O O O O Hf Hf O O O O Hf Hf O O O O Hf Hf O O O O Hf Hf O O O O Hf Hf O O O O Hf Hf O O O O Hf Hf O O O O Hf Hf O O O O Hf Hf O O O O Hf Hf O O O O Hf Hf O O O O Hf Hf O O O O Hf Hf O O O O Hf Hf O O O O Hf Hf O O O O Hf Hf O O O O Hf Hf O O O O Hf Hf O O O O Hf Hf O O O O Hf Hf O O", "substrate_atoms": 105, "positions_from_the_learned_potential_A": [[-5.89, 5.97, 6.95], [-3.93, 4.84, 7.54], [-5.88, 2.83, 7.96], [-3.93, 1.05, 8.1], [-7.85, 6.9, 8.74], [-3.92, 4.35, 9.81], [-5.89, 3.18, 10.43], [-3.93, 1.31, 10.64], [-3.92, 6.43, 11.02], [-5.88, 5.31, 11.67], [-5.89, 2.65, 12.76], [-3.92, 1.53, 13.43], [-3.92, 6.63, 13.69], [-5.89, 4.78, 13.95], [-3.92, 3.65, 14.62], [-3.92, 0.99, 15.73], [-3.92, 6.83, 16.39], [-5.89, 4.98, 16.65], [-3.92, 3.12, 16.92], [-5.89, 1.99, 17.58], [-3.92, 6.3, 18.69], [-5.89, 5.17, 19.36], [-3.92, 3.32, 19.62], [-5.89, 1.46, 19.88], [-3.92, 0.34, 20.55], [-5.85, 4.6, 21.62], [-3.91, 3.53, 22.4], [-5.89, 1.62, 22.68], [-5.81, 6.73, 22.85], [-3.85, 5.62, 23.52], [-4.08, 3.2, 24.77], [-5.95, 1.6, 25.36], [-9.46, 6.81, 25.15], [-3.79, 5.3, 25.86], [-5.57, 5.19, 27.52], [-1.96, 5.97, 6.95], [-11.78, 4.84, 7.54], [-1.96, 2.83, 7.96], [-11.77, 1.05, 8.1], [-3.92, 6.9, 8.74], [-11.77, 4.35, 9.81], [-1.96, 3.18, 10.43], [-11.77, 1.31, 10.64], [-11.77, 6.43, 11.02], [-1.96, 5.31, 11.67], [-1.96, 2.65, 12.76], [-11.77, 1.53, 13.43], [-11.77, 6.63, 13.69], [-1.96, 4.78, 13.95], [-11.77, 3.65, 14.62], [-11.77, 0.99, 15.73], [-11.77, 6.83, 16.39], [-1.96, 4.98, 16.65], [-11.77, 3.12, 16.92], [-1.96, 1.99, 17.58], [-11.77, 6.3, 18.69], [-1.96, 5.17, 19.36], [-11.77, 3.32, 19.62], [-1.96, 1.46, 19.88], [-11.77, 0.34, 20.55], [-1.95, 4.65, 21.64], [-11.76, 3.58, 22.39], [-1.98, 1.76, 22.74], [-13.69, 6.84, 22.85], [-11.71, 5.74, 23.45], [-11.82, 3.33, 24.84], [-2.09, 1.98, 25.34], [-3.73, 0.2, 25.3], [-11.52, 5.55, 25.79], [-1.66, 4.94, 26.99], [-9.81, 5.97, 6.95], [-7.85, 4.84, 7.54], [-9.81, 2.83, 7.96], [-7.85, 1.05, 8.1], [-11.77, 6.9, 8.74], [-7.85, 4.35, 9.81], [-9.81, 3.18, 10.43], [-7.85, 1.31, 10.64], [-7.85, 6.43, 11.02], [-9.81, 5.31, 11.67], [-9.81, 2.65, 12.76], [-7.85, 1.53, 13.43], [-7.85, 6.63, 13.69], [-9.81, 4.78, 13.95], [-7.85, 3.65, 14.62], [-7.85, 0.99, 15.73], [-7.85, 6.83, 16.39], [-9.81, 4.98, 16.65], [-7.85, 3.12, 16.92], [-9.81, 1.99, 17.58], [-7.85, 6.3, 18.69], [-9.81, 5.17, 19.36], [-7.85, 3.32, 19.62], [-9.81, 1.46, 19.88], [-7.85, 0.34, 20.55], [-9.74, 4.64, 21.65], [-7.84, 3.43, 22.39], [-9.97, 1.81, 22.61], [-9.65, 6.71, 22.83], [-7.67, 5.48, 23.52], [-7.96, 2.93, 24.73], [-10.08, 2.08, 25.5], [-11.83, 0.36, 25.23], [-7.64, 5.0, 25.85], [-9.71, 4.37, 26.93], [-12.1, 4.55, 46.81], [-2.24, 6.45, 46.75], [-12.32, 6.19, 45.74], [-3.75, 5.66, 45.77], [-10.57, 1.35, 45.01], [-1.2, 2.3, 44.97], [-2.06, 5.84, 44.34], [-11.54, 4.71, 44.34], [-0.49, 0.86, 43.55], [-8.91, 1.58, 43.55], [-11.99, 2.67, 42.6], [-10.34, 0.38, 42.63], [-1.82, 4.99, 41.8], [-1.49, 0.36, 41.82], [-12.15, 6.26, 40.88], [-3.77, 5.45, 40.88], [-8.28, 0.14, 39.99], [-10.63, 1.18, 39.99], [-2.45, 0.0, 39.52], [-2.06, 5.93, 39.52], [-0.55, 0.84, 38.63], [-8.93, 1.66, 38.63], [-10.87, 2.1, 37.71], [-11.19, 6.75, 37.69], [-12.5, 4.43, 36.91], [-2.37, 6.74, 36.9], [-12.19, 6.3, 35.97], [-3.82, 5.49, 35.97], [-10.56, 1.29, 35.08], [-1.14, 2.32, 35.09], [-2.13, 5.82, 34.62], [-11.55, 4.78, 34.61], [-0.5, 0.8, 33.72], [-8.87, 1.62, 33.72], [-11.99, 2.68, 32.75], [-10.31, 0.35, 32.78], [-1.83, 5.03, 31.98], [-1.51, 0.36, 31.99], [-12.14, 6.2, 31.05], [-3.72, 5.45, 31.05], [-8.28, 0.01, 30.21], [-10.51, 1.2, 30.23], [-4.4, 6.96, 29.64], [-2.04, 5.96, 29.61], [-0.37, 0.93, 28.88], [-8.88, 1.53, 28.94], [-10.6, 1.71, 27.8], [-10.71, 6.9, 27.72], [-7.52, 2.23, 46.81], [-9.43, 4.13, 46.75], [-7.74, 3.87, 45.74], [-10.94, 3.34, 45.77], [-7.95, 5.99, 45.01], [-10.36, 6.94, 44.97], [-9.25, 3.52, 44.34], [-6.96, 2.39, 44.34], [-9.65, 5.5, 43.55], [-6.29, 6.22, 43.55], [-7.41, 0.35, 42.6], [-7.72, 5.03, 42.63], [-9.01, 2.67, 41.8], [-10.65, 5.0, 41.82], [-7.57, 3.94, 40.88], [-10.96, 3.13, 40.88], [-5.67, 4.78, 39.99], [-8.02, 5.82, 39.99], [-11.6, 4.64, 39.52], [-9.25, 3.61, 39.52], [-9.7, 5.49, 38.63], [-6.31, 6.3, 38.63], [-8.26, 6.74, 37.71], [-6.61, 4.43, 37.69], [-7.92, 2.11, 36.91], [-9.56, 4.42, 36.9], [-7.61, 3.98, 35.97], [-11.01, 3.17, 35.97], [-7.94, 5.93, 35.08], [-8.33, 0.0, 35.09], [-9.32, 3.5, 34.62], [-6.97, 2.46, 34.61], [-9.65, 5.44, 33.72], [-6.26, 6.26, 33.72], [-7.4, 0.35, 32.78], [-7.71, 5.03, 32.79], [-9.03, 2.72, 32.01], [-10.68, 4.98, 32.0], [-7.58, 3.91, 31.09], [-10.94, 3.17, 31.05], [-5.74, 4.66, 30.09], [-7.97, 5.84, 30.19], [-11.61, 4.59, 29.6], [-9.2, 3.6, 29.66], [-9.61, 5.46, 28.69], [-6.32, 6.33, 28.96], [-7.98, 6.4, 27.76], [-6.63, 2.72, 27.26], [-4.91, 6.87, 46.81], [-4.85, 1.81, 46.75], [-3.16, 1.55, 45.74], [-6.36, 1.02, 45.77], [-3.38, 3.67, 45.01], [-5.78, 4.62, 44.97], [-4.67, 1.2, 44.34], [-2.38, 0.07, 44.34], [-5.07, 3.18, 43.55], [-1.72, 3.9, 43.55], [-4.79, 5.0, 42.6], [-3.14, 2.7, 42.63], [-4.43, 0.35, 41.8], [-6.07, 2.68, 41.82], [-2.99, 1.62, 40.88], [-6.39, 0.8, 40.88], [-1.09, 2.46, 39.99], [-3.44, 3.5, 39.99], [-7.03, 2.32, 39.52], [-4.68, 1.29, 39.52], [-5.13, 3.17, 38.63], [-1.73, 3.98, 38.63], [-3.68, 4.42, 37.71], [-2.03, 2.11, 37.69], [-5.3, 6.75, 36.91], [-4.99, 2.1, 36.9], [-3.04, 1.66, 35.97], [-6.43, 0.84, 35.97], [-3.36, 3.61, 35.08], [-5.71, 4.64, 35.09], [-4.74, 1.17, 34.62], [-2.39, 0.14, 34.61], [-5.07, 3.12, 33.72], [-1.68, 3.94, 33.72], [-4.8, 5.0, 32.72], [-3.14, 2.71, 32.76], [-4.41, 0.38, 31.94], [-6.09, 2.67, 32.03], [-2.97, 1.65, 31.03], [-6.37, 0.79, 31.12], [-1.05, 2.37, 30.14], [-3.34, 3.59, 30.11], [-7.08, 2.24, 29.8], [-4.66, 1.37, 29.59], [-5.29, 3.21, 28.62], [-1.86, 3.82, 28.61], [-3.64, 3.37, 27.55], [-1.46, 2.02, 27.63]], "relaxed_positions_A": [[-5.89, 5.97, 6.95], [-3.93, 4.84, 7.54], [-5.88, 2.83, 7.96], [-3.93, 1.05, 8.1], [-7.85, 6.9, 8.74], [-3.92, 4.35, 9.81], [-5.89, 3.18, 10.43], [-3.93, 1.31, 10.64], [-3.92, 6.43, 11.02], [-5.88, 5.31, 11.67], [-5.89, 2.65, 12.76], [-3.92, 1.53, 13.43], [-3.92, 6.63, 13.69], [-5.89, 4.78, 13.95], [-3.92, 3.65, 14.62], [-3.92, 0.99, 15.73], [-3.92, 6.83, 16.39], [-5.89, 4.98, 16.65], [-3.92, 3.12, 16.92], [-5.89, 1.99, 17.58], [-3.92, 6.3, 18.69], [-5.89, 5.17, 19.36], [-3.92, 3.32, 19.62], [-5.89, 1.46, 19.88], [-3.92, 0.34, 20.55], [-5.85, 4.57, 21.64], [-3.92, 3.48, 22.4], [-5.88, 1.62, 22.73], [-5.83, 6.71, 22.85], [-3.89, 5.56, 23.57], [-4.04, 3.1, 24.78], [-5.96, 1.64, 25.32], [-9.6, 6.92, 25.18], [-3.81, 5.17, 25.9], [-5.73, 4.78, 27.47], [-1.96, 5.97, 6.95], [-11.78, 4.84, 7.54], [-1.96, 2.83, 7.96], [-11.77, 1.05, 8.1], [-3.92, 6.9, 8.74], [-11.77, 4.35, 9.81], [-1.96, 3.18, 10.43], [-11.77, 1.31, 10.64], [-11.77, 6.43, 11.02], [-1.96, 5.31, 11.67], [-1.96, 2.65, 12.76], [-11.77, 1.53, 13.43], [-11.77, 6.63, 13.69], [-1.96, 4.78, 13.95], [-11.77, 3.65, 14.62], [-11.77, 0.99, 15.73], [-11.77, 6.83, 16.39], [-1.96, 4.98, 16.65], [-11.77, 3.12, 16.92], [-1.96, 1.99, 17.58], [-11.77, 6.3, 18.69], [-1.96, 5.17, 19.36], [-11.77, 3.32, 19.62], [-1.96, 1.46, 19.88], [-11.77, 0.34, 20.55], [-1.97, 4.59, 21.66], [-11.77, 3.51, 22.4], [-1.98, 1.67, 22.76], [-13.73, 6.76, 22.89], [-11.75, 5.64, 23.49], [-11.79, 3.15, 24.82], [-2.06, 1.89, 25.41], [-3.82, 0.06, 25.36], [-11.61, 5.41, 25.83], [-1.71, 4.55, 26.93], [-9.81, 5.97, 6.95], [-7.85, 4.84, 7.54], [-9.81, 2.83, 7.96], [-7.85, 1.05, 8.1], [-11.77, 6.9, 8.74], [-7.85, 4.35, 9.81], [-9.81, 3.18, 10.43], [-7.85, 1.31, 10.64], [-7.85, 6.43, 11.02], [-9.81, 5.31, 11.67], [-9.81, 2.65, 12.76], [-7.85, 1.53, 13.43], [-7.85, 6.63, 13.69], [-9.81, 4.78, 13.95], [-7.85, 3.65, 14.62], [-7.85, 0.99, 15.73], [-7.85, 6.83, 16.39], [-9.81, 4.98, 16.65], [-7.85, 3.12, 16.92], [-9.81, 1.99, 17.58], [-7.85, 6.3, 18.69], [-9.81, 5.17, 19.36], [-7.85, 3.32, 19.62], [-9.81, 1.46, 19.88], [-7.85, 0.34, 20.55], [-9.8, 4.58, 21.65], [-7.84, 3.46, 22.37], [-9.88, 1.71, 22.73], [-9.77, 6.72, 22.83], [-7.76, 5.55, 23.47], [-7.83, 3.0, 24.73], [-9.93, 2.02, 25.45], [-11.83, 0.1, 25.35], [-7.7, 5.13, 25.79], [-9.67, 4.24, 26.86], [-11.99, 4.29, 46.8], [-2.12, 6.19, 46.74], [-12.2, 5.93, 45.73], [-3.63, 5.4, 45.77], [-10.46, 1.1, 45.0], [-1.09, 2.05, 44.96], [-1.95, 5.59, 44.34], [-11.42, 4.46, 44.34], [-0.38, 0.6, 43.54], [-8.8, 1.33, 43.54], [-11.88, 2.42, 42.6], [-10.22, 0.13, 42.62], [-1.7, 4.74, 41.79], [-1.38, 0.11, 41.81], [-12.03, 6.01, 40.88], [-3.66, 5.19, 40.87], [-8.17, -0.11, 39.99], [-10.52, 0.92, 39.98], [-2.34, -0.25, 39.51], [-1.95, 5.68, 39.52], [-0.44, 0.59, 38.62], [-8.81, 1.41, 38.63], [-10.76, 1.85, 37.7], [-11.07, 6.5, 37.68], [-12.39, 4.18, 36.91], [-2.26, 6.49, 36.89], [-12.08, 6.05, 35.97], [-3.7, 5.23, 35.97], [-10.45, 1.04, 35.08], [-1.02, 2.07, 35.08], [-2.02, 5.56, 34.61], [-11.44, 4.53, 34.61], [-0.38, 0.55, 33.72], [-8.76, 1.37, 33.72], [-11.87, 2.43, 32.75], [-10.19, 0.1, 32.77], [-1.7, 4.79, 31.97], [-1.39, 0.1, 31.99], [-12.0, 5.97, 31.0], [-3.6, 5.19, 31.04], [-8.11, -0.21, 30.17], [-10.36, 0.96, 30.19], [-4.36, 6.63, 29.66], [-1.93, 5.73, 29.57], [-0.12, 0.7, 28.8], [-8.58, 1.34, 28.76], [-10.41, 1.59, 27.75], [-10.82, 6.53, 27.81], [-7.41, 1.97, 46.8], [-9.32, 3.87, 46.74], [-7.63, 3.61, 45.73], [-10.83, 3.08, 45.77], [-7.84, 5.74, 45.0], [-10.25, 6.69, 44.96], [-9.14, 3.27, 44.34], [-6.85, 2.13, 44.34], [-9.54, 5.25, 43.54], [-6.18, 5.97, 43.54], [-7.3, 0.1, 42.6], [-7.61, 4.77, 42.62], [-8.9, 2.42, 41.79], [-10.54, 4.75, 41.81], [-7.46, 3.69, 40.88], [-10.85, 2.87, 40.87], [-5.55, 4.53, 39.99], [-7.9, 5.56, 39.98], [-11.49, 4.39, 39.51], [-9.14, 3.36, 39.52], [-9.59, 5.23, 38.62], [-6.2, 6.05, 38.63], [-8.14, 6.49, 37.7], [-6.5, 4.18, 37.68], [-7.81, 1.86, 36.91], [-9.45, 4.17, 36.89], [-7.5, 3.73, 35.97], [-10.9, 2.91, 35.97], [-7.83, 5.68, 35.08], [-8.22, -0.25, 35.08], [-9.21, 3.24, 34.61], [-6.86, 2.21, 34.61], [-9.54, 5.19, 33.72], [-6.14, 6.01, 33.72], [-7.28, 0.1, 32.81], [-7.59, 4.77, 32.83], [-8.94, 2.47, 32.03], [-10.54, 4.74, 31.98], [-7.49, 3.65, 31.13], [-10.83, 2.88, 31.03], [-5.65, 4.34, 30.08], [-7.85, 5.55, 30.25], [-11.52, 4.31, 29.61], [-9.08, 3.34, 29.65], [-9.57, 5.18, 28.7], [-6.27, 6.03, 28.98], [-7.99, 6.24, 27.87], [-6.94, 2.17, 27.5], [-4.79, 6.61, 46.8], [-4.74, 1.55, 46.74], [-3.05, 1.29, 45.73], [-6.25, 0.76, 45.77], [-3.26, 3.42, 45.0], [-5.67, 4.37, 44.96], [-4.56, 0.94, 44.34], [-2.27, -0.19, 44.34], [-4.96, 2.92, 43.54], [-1.6, 3.65, 43.54], [-4.68, 4.74, 42.6], [-3.03, 2.45, 42.62], [-4.32, 0.1, 41.79], [-5.96, 2.43, 41.81], [-2.88, 1.37, 40.88], [-6.27, 0.55, 40.87], [-0.98, 2.21, 39.99], [-3.32, 3.24, 39.98], [-6.91, 2.07, 39.51], [-4.56, 1.04, 39.52], [-5.01, 2.91, 38.62], [-1.62, 3.73, 38.63], [-3.56, 4.17, 37.7], [-1.92, 1.85, 37.68], [-5.19, 6.5, 36.91], [-4.87, 1.85, 36.89], [-2.92, 1.41, 35.97], [-6.32, 0.59, 35.97], [-3.25, 3.36, 35.08], [-5.6, 4.39, 35.08], [-4.63, 0.92, 34.61], [-2.28, -0.11, 34.61], [-4.96, 2.87, 33.72], [-1.57, 3.69, 33.72], [-4.68, 4.74, 32.72], [-3.01, 2.44, 32.76], [-4.29, 0.11, 31.96], [-5.97, 2.4, 32.08], [-2.86, 1.37, 31.02], [-6.26, 0.51, 31.14], [-0.93, 2.07, 30.11], [-3.23, 3.31, 30.15], [-6.96, 2.0, 29.94], [-4.59, 1.08, 29.61], [-5.36, 2.87, 28.64], [-1.82, 3.52, 28.63], [-3.69, 3.01, 27.6], [-1.37, 1.76, 27.65]], "largest_force_eV_per_A": 0.059}, "notes_on_the_results": {"warnings": ["The joined cell has rearranged, moving an atom of O in La₂O₃ by 1.3 Å and an atom of O in HfO₂ by 2.1 Å, and another search could end elsewhere."]}, "run_times": ["structure search with the learned potential PET-MAD and D3 (249 atoms): 600 s on 16 vCPUs (AMD EPYC).", "r²SCAN+rVV10 potentials and edges of a bulk crystal in our DFT code, 2 runs (5 to 24 atoms): 6 to 12 s each on 16 vCPUs (AMD EPYC, Intel Xeon).", "HSE06 band edges of a bulk crystal in our DFT code (5 atoms): 7 s on 16 vCPUs (AMD EPYC).", "HSE06 band edges of a bulk crystal in our DFT code (24 atoms): 25 s on 60 vCPUs (AMD EPYC).", "r²SCAN+rVV10 relaxation of a slab in our DFT code, 4 runs (105 to 249 atoms): 77 to 2,655 s each on 16 vCPUs (AMD EPYC).", "r²SCAN+rVV10 single point of a slab in our DFT code, 3 runs (105 to 249 atoms): 121 to 743 s each on 16 vCPUs (AMD EPYC, Intel Xeon)."]}